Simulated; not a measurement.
{"formula": "Mg2VRh3", "space_group": "Cmmm", "property": "Bader charges", "method": {"name": "r²SCAN, with Bader's analysis of the density", "program": "our DFT code", "known_error": "In our tests on over 100 crystals, our DFT code's and VASP's mean charges of an element differed by 0.01 e in the median, and by about 0.3 e at most, in perchlorates, where our DFT code's match a calculation with all the electrons."}, "notes": ["Sites are numbered by element in the order of the structure's list, and are given only where an element's atoms differ by 0.05 e or more.", "A Bader charge is not an oxidation state: in a salt it's usually smaller, and in an alloy it also counts how the atoms share the space.", "Our own script averages the atoms' charges, and gives any maximum of the density on a bond between two like atoms of a non-metal or metalloid to those atoms.", "Electrons between the atoms, as in an electride, count as an atom's unless the density has a maximum there."], "caution": "The crystal's structure or ground state is in some doubt; see the notes after the results.", "structure": {"cell": {"a": 4.309, "b": 12.917, "c": 6.162}, "sites": [["Mg", "2a", 0, 0, 0], ["Mg", "2d", 0, 0, 0.5], ["Mg", "4i", 0, 0.3332, 0], ["V", "4j", 0, 0.3387, 0.5], ["Rh", "4l", 0, 0.5, 0.2605], ["Rh", "8n", 0, 0.1719, 0.2706]], "relaxed_in": "r²SCAN", "starting_structure": "a guess, made by putting other elements into another crystal's structure, and relaxing or resizing it with learned potentials"}, "values": {"mean_charges_e": {"Mg": 1.59, "V": 1.24, "Rh": -1.47}, "charges_of_unlike_sites_e": {"Rh1": -1.6, "Rh2": -1.41}, "mean_basin_volumes_Å3": {"Mg": 5.1, "V": 9.4, "Rh": 22.0}}, "ground_state": {"method": "r²SCAN", "program": "our DFT code", "energy_above_hull_meV_per_atom": 0, "magnetic_order": "none"}, "notes_on_the_results": {"notes": ["The remaining notes are on the crystal's structure and ground state.", "Learned potentials relaxed some other structures of this formula and put them higher, and DFT didn't calculate them, so one may still be lower."]}, "run_times": {"this_property": ["Our DFT code, r²SCAN single point with Bader charges (12 atoms, 540 k-points): 9 s on 16 vCPUs (AMD EPYC)."]}}